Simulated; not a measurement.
{"material": "amorphous As₂₅Se₇₅", "family": "chalcogenide glasses", "design": {"Ge": 0, "As": 25, "Sb": 0, "Si": 0, "Ga": 0, "chalcogens": {"Se": 100}}, "nominal_atomic_percent": {"As": 25, "Se": 75.0}, "method": "One small cell of this glass, which a learned potential quenched from the melt. r²SCAN-D3 in the DFT code relaxed the atoms without spin, in a cell whose volume the potential had set, and HSE06 was run on the result. A gap lies between a cell's highest filled and lowest empty levels at Γ. The gap without tail states leaves about four orbitals per hundred atoms out of each band. The formation energy is from the elements' crystals, with no correction. The quench is many orders of magnitude faster than any real melt's, and the glass has no hydrogen or pores, so a deposited film may be denser or lighter. This composition may crystallise or unmix when it is really melted. In tests r²SCAN-D3 lowered the potential's resting cells by 20 to 75 meV/atom, so the potential's structures are approximate.", "check_against_measurements": "None of these values has been checked against measurements.", "atoms_in_the_cell": {"As": 20, "Se": 60}, "shows_crystalline_order": false, "formation_energy_ev_per_atom": 0.015, "r2scan_gap_ev": 0.804, "r2scan_gap_without_tail_states_ev": 1.658, "hse06_gap_ev": 1.213, "hse06_gap_without_tail_states_ev": 2.205, "relaxation": {"converged": true, "steps": 50, "energy_change_ev": -3.821, "largest_force_left_ev_per_angstrom": 0.055}, "structure_from_the_learned_potential": {"cubic_cell_side_angstrom": 13.508, "positions_angstrom": {"As": [[8.614, 1.113, 11.502], [8.888, 1.497, 6.421], [5.807, 9.764, 10.058], [3.773, 10.439, 6.733], [0.118, 7.558, 12.813], [9.479, 8.651, 9.511], [8.418, 9.475, 6.435], [2.803, 7.834, 1.255], [5.569, 2.512, 11.162], [9.419, 6.41, 2.734], [0.661, 0.464, 12.98], [6.481, 6.656, 4.749], [6.158, 11.338, 13.133], [13.08, 3.109, 7.943], [12.228, 2.88, 4.291], [3.195, 5.564, 3.842], [11.508, 0.038, 8.55], [1.608, 2.951, 1.765], [4.869, 12.588, 7.405], [5.873, 3.933, 2.326]], "Se": [[2.127, 12.417, 4.956], [1.866, 10.735, 8.184], [2.096, 9.828, 2.472], [3.838, 3.408, 7.704], [7.326, 2.137, 8.17], [4.19, 7.327, 5.184], [12.036, 1.495, 0.098], [11.015, 2.37, 8.977], [10.843, 9.545, 6.096], [0.707, 6.637, 1.457], [5.635, 9.694, 1.341], [13.021, 6.361, 9.512], [5.265, 5.145, 8.433], [6.514, 12.18, 5.681], [8.89, 0.085, 0.208], [13.108, 1.559, 6.088], [6.384, 0.244, 10.831], [0.392, 5.511, 11.512], [8.595, 7.41, 7.629], [13.502, 11.657, 13.23], [7.074, 0.813, 4.901], [0.486, 11.632, 6.494], [12.932, 11.236, 10.993], [6.277, 7.498, 10.772], [6.721, 13.24, 1.036], [4.646, 3.702, 4.404], [3.789, 12.723, 10.718], [11.393, 6.3, 4.143], [7.389, 7.997, 12.797], [9.432, 12.921, 7.447], [11.346, 9.831, 8.373], [2.564, 3.488, 13.097], [9.39, 6.772, 12.601], [3.795, 11.856, 12.825], [8.03, 10.62, 9.577], [8.053, 3.168, 3.141], [7.664, 3.247, 12.096], [4.155, 10.945, 2.669], [11.905, 12.8, 3.958], [11.541, 9.294, 3.018], [0.978, 1.624, 9.275], [1.484, 6.812, 8.308], [2.332, 8.455, 12.477], [9.525, 4.254, 1.648], [7.325, 4.388, 7.53], [10.532, 7.745, 1.026], [1.552, 0.553, 1.689], [5.1, 8.816, 7.938], [10.816, 4.447, 5.489], [3.339, 0.523, 6.188], [10.821, 11.385, 2.375], [6.2, 6.328, 2.362], [11.08, 12.704, 10.794], [1.33, 4.878, 5.272], [4.444, 2.092, 13.29], [0.619, 6.942, 6.139], [12.867, 3.502, 0.975], [2.655, 3.204, 9.739], [10.564, 1.205, 3.637], [7.587, 8.764, 4.28]]}}, "structure_relaxed_by_dft": {"cubic_cell_side_angstrom": 13.508, "positions_angstrom": {"As": [[8.297, 0.955, 12.138], [9.098, 1.384, 6.517], [5.888, 9.421, 10.401], [3.415, 10.891, 7.619], [13.394, 7.588, 12.384], [9.308, 8.451, 9.285], [8.928, 9.552, 5.889], [2.66, 7.607, 0.865], [5.538, 2.878, 11.514], [9.594, 6.077, 2.713], [0.228, 0.82, 12.948], [6.945, 6.659, 4.417], [5.572, 11.609, 13.1], [13.202, 3.365, 8.185], [12.715, 2.849, 4.405], [3.421, 5.882, 3.91], [11.928, 13.483, 8.643], [1.086, 3.646, 1.584], [4.667, 13.03, 7.484], [5.83, 3.919, 2.061]], "Se": [[2.333, 12.029, 4.503], [1.965, 11.317, 9.456], [2.224, 9.563, 2.234], [4.214, 3.307, 7.602], [7.801, 1.437, 8.547], [4.798, 7.038, 5.52], [11.624, 1.746, 0.076], [11.312, 2.245, 9.173], [11.204, 8.703, 6.054], [0.392, 6.754, 1.139], [5.597, 9.463, 0.776], [12.965, 7.355, 9.345], [6.089, 4.594, 7.45], [6.606, 11.948, 6.494], [8.336, 13.141, 0.703], [0.242, 1.883, 6.37], [6.075, 0.524, 11.255], [13.337, 5.634, 10.932], [8.096, 7.791, 7.349], [13.036, 12.109, 0.059], [7.456, 0.175, 5.156], [0.234, 11.718, 5.473], [12.715, 11.209, 11.433], [6.234, 7.009, 10.347], [6.115, 13.115, 1.388], [4.236, 3.607, 3.894], [2.814, 12.947, 10.96], [11.739, 6.189, 3.886], [6.951, 6.591, 12.53], [10.144, 12.826, 7.143], [11.057, 9.814, 8.109], [2.65, 4.25, 13.293], [9.296, 6.113, 12.45], [3.168, 11.831, 13.001], [8.093, 10.347, 10.19], [7.721, 3.233, 3.439], [7.577, 3.12, 12.834], [4.524, 9.83, 2.808], [12.416, 12.683, 3.567], [12.06, 9.351, 2.34], [1.431, 2.457, 9.632], [1.482, 7.883, 8.205], [2.169, 8.31, 12.102], [9.586, 3.745, 2.082], [7.687, 3.705, 9.009], [10.234, 7.367, 0.69], [1.285, 1.28, 1.609], [5.12, 9.283, 8.117], [11.289, 4.485, 5.439], [3.42, 0.328, 5.564], [10.715, 11.092, 2.942], [6.14, 6.332, 2.163], [10.862, 12.296, 10.496], [1.651, 5.282, 5.479], [3.811, 2.187, 13.073], [0.925, 7.468, 5.976], [12.486, 3.912, 0.255], [2.885, 4.237, 9.416], [11.025, 1.107, 3.89], [7.777, 8.877, 3.871]]}}, "run_times": ["a learned potential's quench at 0.5 K/ps in LAMMPS, 4 melts to a run, 4 runs (400 atoms): 5,853 to 6,285 s each on 4 vCPUs (AMD EPYC).", "a learned potential's quench of 6 small cells in LAMMPS (80 atoms): 304 s on 4 vCPUs (AMD EPYC).", "r²SCAN-D3 relaxation, 6 runs (80 atoms): 228 to 1,206 s each on 16 vCPUs (AMD EPYC, Intel Xeon).", "r²SCAN-D3 single point, 6 runs (80 atoms): 14 to 18 s each on 16 vCPUs (AMD EPYC, Intel Xeon).", "HSE06 single point, 6 runs (80 atoms): 32 to 50 s each on 16 vCPUs (AMD EPYC)."]}